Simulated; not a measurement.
{"material": "amorphous Si₆₅La₃₅ oxynitride with 8% N", "family": "silicate, aluminate and oxynitride glasses", "design": {"Al": 0, "Mg": 0, "Sr": 0, "La": 35, "Y": 0, "Sc": 0, "Ta": 0, "Ti": 0, "nitrogen": 8}, "nominal_atomic_percent": {"Si": 23.59, "La": 12.71, "O": 58.6, "N": 5.1}, "method": "One small cell of this glass, which a learned potential quenched from the melt. r²SCAN in the DFT code relaxed the atoms without spin, in a cell whose volume the potential had set, and HSE06 was run on the result. A gap lies between a cell's highest filled and lowest empty levels at Γ, so tail and defect states count. The formation energy is from the elements' crystals and O₂ and N₂ molecules, with no correction. The quench is many orders of magnitude faster than any real melt's, and the glass has no hydrogen or pores, so a deposited film may be denser or lighter. This composition may crystallise, unmix or lose nitrogen when it is really melted.", "check_against_measurements": "None of these values has been checked against measurements.", "atoms_in_the_cell": {"La": 10, "N": 4, "O": 47, "Si": 19}, "shows_crystalline_order": false, "formation_energy_ev_per_atom": -3.064, "r2scan_gap_ev": 4.548, "hse06_gap_ev": 5.835, "relaxation": {"converged": true, "steps": 7, "energy_change_ev": -0.121, "largest_force_left_ev_per_angstrom": 0.06}, "structure_from_the_learned_potential": {"cubic_cell_side_angstrom": 10.521, "positions_angstrom": {"La": [[3.507, 0.631, 8.245], [7.193, 2.57, 8.076], [10.454, 1.098, 3.84], [8.939, 8.167, 5.267], [9.029, 6.08, 8.57], [5.848, 8.679, 0.401], [2.859, 9.211, 4.615], [4.891, 7.589, 7.374], [1.878, 8.71, 10.191], [0.719, 5.302, 4.075]], "N": [[6.923, 9.012, 6.337], [10.033, 3.422, 2.347], [1.205, 6.304, 8.862], [6.851, 3.595, 5.807]], "O": [[4.985, 2.497, 9.032], [9.11, 9.133, 7.96], [2.834, 6.398, 0.496], [2.13, 5.272, 6.379], [4.523, 7.52, 4.919], [1.112, 10.037, 8.301], [2.739, 0.445, 0.014], [2.497, 7.835, 6.857], [8.72, 4.808, 4.199], [3.856, 2.663, 0.902], [4.672, 5.295, 7.24], [7.97, 6.061, 6.489], [4.698, 6.262, 2.51], [8.088, 2.348, 3.729], [4.048, 4.904, 4.659], [0.069, 6.752, 6.398], [0.921, 3.049, 5.031], [7.051, 6.643, 0.651], [6.503, 5.954, 4.35], [4.149, 8.967, 9.181], [1.095, 9.63, 3.126], [9.575, 3.789, 8.012], [3.595, 0.709, 2.627], [1.37, 2.37, 7.671], [0.074, 2.436, 10.103], [2.131, 0.824, 5.606], [1.494, 2.033, 1.744], [5.341, 4.628, 0.205], [10.178, 10.184, 5.899], [7.386, 4.234, 1.867], [6.691, 1.066, 5.747], [3.396, 3.003, 6.314], [3.054, 4.256, 9.468], [5.987, 0.173, 1.557], [3.678, 8.491, 1.581], [7.684, 4.507, 9.705], [9.121, 9.664, 3.174], [9.599, 1.206, 8.005], [0.0, 8.525, 0.978], [1.056, 4.59, 0.572], [4.49, 10.063, 6.417], [5.422, 10.016, 4.063], [6.951, 8.038, 8.804], [2.246, 6.808, 3.137], [5.57, 2.065, 3.621], [6.909, 0.204, 8.559], [10.112, 7.311, 3.389]], "Si": [[4.928, 6.184, 4.128], [4.36, 3.517, 10.133], [1.496, 6.604, 7.189], [0.465, 3.136, 1.02], [5.234, 0.643, 2.874], [10.461, 2.542, 8.466], [3.327, 6.969, 1.969], [10.334, 8.722, 2.56], [7.442, 9.342, 7.95], [6.745, 2.344, 4.716], [7.467, 5.065, 5.322], [1.906, 2.334, 6.079], [2.938, 1.395, 1.285], [2.011, 5.371, 10.019], [5.913, 10.143, 5.638], [6.887, 5.059, 0.512], [10.25, 10.273, 7.517], [8.522, 3.751, 2.9], [3.651, 4.62, 6.226]]}}, "structure_relaxed_by_dft": {"cubic_cell_side_angstrom": 10.521, "positions_angstrom": {"La": [[3.493, 0.587, 8.278], [7.209, 2.563, 8.075], [10.454, 1.08, 3.839], [8.925, 8.166, 5.259], [9.047, 6.061, 8.612], [5.848, 8.688, 0.419], [2.844, 9.187, 4.634], [4.918, 7.596, 7.372], [1.864, 8.716, 10.241], [0.712, 5.312, 4.129]], "N": [[6.921, 9.033, 6.341], [9.988, 3.394, 2.304], [1.236, 6.313, 8.843], [6.818, 3.615, 5.8]], "O": [[4.977, 2.492, 9.005], [9.111, 9.127, 7.967], [2.851, 6.385, 0.488], [2.154, 5.295, 6.335], [4.489, 7.507, 4.905], [1.103, 10.029, 8.301], [2.727, 0.461, 0.035], [2.492, 7.861, 6.824], [8.706, 4.798, 4.189], [3.885, 2.681, 0.892], [4.665, 5.309, 7.24], [7.993, 6.025, 6.524], [4.741, 6.271, 2.494], [8.072, 2.342, 3.741], [4.097, 4.888, 4.645], [0.081, 6.752, 6.395], [0.891, 3.042, 5.063], [7.087, 6.622, 0.612], [6.524, 6.023, 4.4], [4.144, 8.971, 9.192], [1.101, 9.62, 3.136], [9.582, 3.782, 7.976], [3.57, 0.738, 2.626], [1.385, 2.368, 7.681], [0.071, 2.44, 10.074], [2.124, 0.82, 5.62], [1.497, 2.079, 1.725], [5.355, 4.645, 0.143], [10.17, 10.166, 5.896], [7.344, 4.232, 1.885], [6.677, 1.086, 5.759], [3.394, 3.018, 6.296], [3.051, 4.245, 9.462], [5.962, 0.186, 1.568], [3.65, 8.474, 1.6], [7.733, 4.445, 9.74], [9.12, 9.639, 3.204], [9.594, 1.212, 7.972], [10.501, 8.491, 1.004], [1.023, 4.611, 0.543], [4.49, 10.049, 6.441], [5.402, 10.045, 4.074], [6.95, 8.054, 8.809], [2.262, 6.729, 3.13], [5.556, 2.079, 3.616], [6.935, 0.224, 8.564], [10.16, 7.313, 3.44]], "Si": [[4.94, 6.185, 4.113], [4.368, 3.516, 10.103], [1.518, 6.616, 7.167], [0.447, 3.149, 0.989], [5.208, 0.663, 2.871], [10.464, 2.537, 8.444], [3.341, 6.937, 1.97], [10.334, 8.709, 2.582], [7.446, 9.349, 7.955], [6.717, 2.36, 4.717], [7.475, 5.073, 5.329], [1.912, 2.34, 6.084], [2.939, 1.434, 1.282], [2.019, 5.368, 10.008], [5.902, 10.159, 5.648], [6.898, 5.043, 0.505], [10.248, 10.265, 7.515], [8.493, 3.733, 2.895], [3.678, 4.629, 6.208]]}}, "run_times": ["a learned potential's quench at 7 K/ps in LAMMPS, 4 melts to a run, 4 runs (397 to 402 atoms): 3,584 to 6,104 s each on 4 vCPUs (AMD EPYC).", "a learned potential's quench of 6 small cells in LAMMPS (80 atoms): 297 s on 4 vCPUs (AMD EPYC).", "r²SCAN relaxation, 6 runs (77 to 80 atoms): 42 to 99 s each on 16 vCPUs (Intel Xeon).", "r²SCAN single point, 6 runs (77 to 80 atoms): 8 to 20 s each on 16 vCPUs (Intel Xeon).", "HSE06 single point, 6 runs (77 to 80 atoms): 18 to 46 s each on 16 vCPUs (Intel Xeon)."]}